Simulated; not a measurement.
{"material": "I4/mmm Ca₄P₂O(001) on Ia-3 Lu₂O₃(100)", "family": "junctions of semiconductors and insulators", "design": {"substrate": "Lu2O3", "film": "Ca4P2O", "fit": 1}, "method": "One abrupt interface between two stoichiometric slabs in vacuum, at 0 K, with the film strained to the substrate. Indices are on the axes of each space group's standard setting. Each crystal was relaxed beforehand in r²SCAN+rVV10 in VASP. The learned potential PET-MAD ranked its faces and endings, and with D3 chose the arrangement, and but for magnetic metals and some other magnets set the film's thinning and inner displacements and each slab's far face, which DFT holds as they are. r²SCAN+rVV10 in our DFT code (PAW, 480 eV, dipole correction) relaxed up to 6 Å on each side of the interface, and the same atoms of each slab alone, for up to three pairs of endings. The values are those of the pair with the highest work of separation less the cost of its two cuts, which is the potential's less what the bare slabs gain in DFT. Band edges are those of the unstrained bulk crystals in HSE06, plus any spin–orbit shift from r²SCAN in VASP, lined up by the atoms' potentials in each slab's middle, and followed to the interface along any field there.", "check_against_measurements": {"summary": "The valence offsets were compared with published measurements on 103 pairs, whatever face was measured, and the conduction offsets on 40, many of them derived from measured gaps. They were 0.91 and 0.93 eV off (root mean square). Half of the valence offsets were within 0.38 eV, but 19 missed by over 1 eV, and the worst by 3.9 eV. Sorted afterwards, those with a face that is said to be made neutral by a partly filled plane, or with a warning of a field, did no better than predicting no change, and those with a gap of over 6 eV were about 1.2 eV off. The work and the dipole are unchecked. About a fifth of the library was added after this comparison: most of its magnets, ordered alloys and semimetals, every crystal of over 24 atoms, and those with Pr, Nd or a noble gas.", "properties": {"valence offset": {"bar": "missed, with a mean error in a change of 0.92 eV, against a bar of 0.35 and 1.76 for predicting no change", "least_change_taken_as_resolved": "0.95 eV"}, "conduction offset": {"bar": "missed, with a mean error in a change of 0.70 eV, against a bar of 0.35 and 1.42 for predicting no change", "least_change_taken_as_resolved": "0.95 eV"}}}, "warnings": ["The 4f electrons of Lu are held in the core, as for a trivalent atom, by pslibrary's PAW files with an added f projector that was set by agreement with VASP.", "Only those faces of Lu₂O₃ that have small cells were tried, so it may have one of lower energy.", "Nothing tests how far the two crystals would react in time, or whether this interface could be grown. Other faces, endings or oxygen contents can give very different values."], "caution": "Some of these results are doubtful; see the notes after them.", "substrate": {"formula": "Lu2O3", "space_group": "Ia-3", "face": "(100)", "cells_in_the_ending": 1, "outer_planes_before_relaxing": "O, Lu₂ at 1.2 Å, Lu₂ at 1.6 Å, O₇ at 2.4 Å (the cut goes through a plane of O₈, and leaves it partly filled, with O)", "on_the_relaxed_bare_face": "each element's outermost atom lies at a depth of 0.0 Å for O and 1.2 Å for Lu", "hse06_gap_eV": 5.72, "r2scan_rvv10_gap_without_spin_orbit_coupling_eV": 4.64, "spin_orbit_coupling_included": true, "bare_ionisation_energy_eV": 5.88, "bare_electron_affinity_eV": 0.16}, "film": {"formula": "Ca4P2O", "space_group": "I4/mmm", "face": "(001)", "cells_in_the_ending": 1, "outer_planes_before_relaxing": "Ca, P at 0.6 Å, Ca₂O at 2.6 Å", "on_the_relaxed_bare_face": "each element's outermost atom lies at a depth of 0.0 Å for Ca, 0.4 Å for P and 2.4 Å for O", "note": "The lattice lengths are the unstrained crystal's, and the bare levels the strained film's.", "hse06_gap_eV": 2.04, "r2scan_rvv10_gap_without_spin_orbit_coupling_eV": 1.58, "spin_orbit_coupling_included": false, "bare_ionisation_energy_eV": 4.14, "bare_electron_affinity_eV": 2.1}, "fit": "5 cells of Ca₄P₂O(001) on 1 of Lu₂O₃(100), with [120] along [001], in 104.8 Å² and 265 atoms; the film is strained by +2.1% and +2.1% in the plane and −0.9% along its normal", "values": {"valence_offset_eV": 3.42, "conduction_offset_eV": -0.26, "work_of_separation_J_per_m2": 1.91, "shortest_distance_across_A": 2.2, "interface_dipole_eV": 1.68, "alignment": "straddling (type I), with the lower conduction edge in Ca₄P₂O and the higher valence edge in Ca₄P₂O"}, "standard_errors": {"valence_offset_eV": 0.08, "conduction_offset_eV": 0.08, "interface_dipole_eV": 0.08}, "definitions": {"valence_offset_eV": "The film's valence edge less the substrate's.", "conduction_offset_eV": "The film's conduction edge less the substrate's.", "work_of_separation_J_per_m2": "The energy to part the interface into two relaxed slabs, with the film still strained.", "shortest_distance_across_A": "The shortest distance between an atom of the substrate and one of the film.", "interface_dipole_eV": "How far joining raises the film's levels against the substrate's, from where a common vacuum level puts them.", "standard_errors": "Rough allowances for tied endings, a field in a slab, charge in r²SCAN's bands or a semimetal's gap on the k-mesh. They aren't statistical, and leave out the method's own error."}, "search": ["the learned potential PET-MAD, with D3's dispersion, relaxed 32 placings of 2 pairs of endings, and has a work of separation of 2.02 J/m² for this one", "Lu₂O₃ ends, before relaxing and in one cell of its face, in O, Lu₂ at 1.2 Å, Lu₂ at 1.6 Å, O₇ at 2.4 Å (the cut goes through a plane of O₈, and leaves it partly filled, with O)", "Ca₄P₂O ends, before relaxing and in one cell of its face, in Ca, P at 0.6 Å, Ca₂O at 2.6 Å"], "other_endings": ["in the same DFT with Lu₂O₃ ending in O₂, Lu₂ at 1.2 Å, Lu₂ at 1.6 Å, O₆ at 2.4 Å (the cut goes through a plane of O₈, and leaves it partly filled, with O₂), which ranks 0.22 J/m² behind: valence offset +3.58 eV, conduction offset −0.10 eV, dipole +1.70 eV and work of separation 1.62 J/m², with a bare ionisation energy of 6.02 eV for Lu₂O₃ and Ca–O nearest across (its joined cell's furthest atom, of O, moved 3.32 Å; less sure, for states deep in a bare slab's gap, a rearranged joined cell, a rearranged bare slab and the start of a reaction or of mixing)"], "bonding": "shortest distance across 2.20 Å (Ca–O, the film's atom first); contacts within 1.17 times their covalent radii and 0.7 Å of both atoms' shortest: Ca–O 8.6 per nm² at 2.20–2.63 Å, P–Lu 4.8 per nm² at 2.67–2.95 Å, Ca–Lu 2.9 per nm² at 3.04–3.19 Å", "structure": {"cell_A": [[10.239, 0.0, 0.0], [0.0, 10.239, 0.0], [0.0, 0.0, 57.6]], "symbols": "O Lu Lu Lu Lu O O O O O O O O O O O Lu Lu Lu Lu Lu Lu Lu Lu O O O O O O O O O O O O Lu Lu Lu Lu Lu Lu Lu Lu O O O O O O O O O O O O Lu Lu Lu Lu Lu Lu Lu Lu O O O O O O O O O O O O Lu Lu Lu Lu Lu Lu Lu Lu O O O O O O O O O O O O Lu Lu Lu Lu Lu Lu Lu Lu O O O O O O O O O O O O Lu Lu Lu Lu Lu Lu Lu Lu O O O O O O O O O O O O Lu Lu Lu Lu Lu Lu Lu Lu O O O O O O O O O O O Lu Lu Lu Lu O Ca P Ca Ca O P Ca Ca P Ca Ca O P Ca Ca P Ca Ca O P Ca Ca P Ca Ca O P Ca Ca P Ca Ca O P Ca Ca P Ca Ca O P Ca Ca P Ca Ca O P Ca Ca P Ca Ca O P Ca Ca P Ca Ca O P Ca Ca P Ca Ca O P Ca Ca P Ca Ca O P Ca Ca P Ca Ca O P Ca Ca P Ca Ca O P Ca Ca P Ca Ca O P Ca Ca P Ca Ca O P Ca", "substrate_atoms": 160, "positions_from_the_learned_potential_A": [[8.64, 6.4, 7.25], [4.77, 7.44, 8.46], [9.75, 7.62, 8.46], [2.53, 0.13, 8.79], [7.92, 5.1, 8.71], [1.36, 8.55, 9.19], [9.25, 3.62, 9.47], [6.37, 6.76, 9.41], [3.85, 1.58, 9.43], [3.63, 6.19, 9.52], [8.79, 9.01, 9.54], [6.96, 0.85, 9.68], [6.46, 4.0, 9.9], [1.24, 1.13, 9.99], [9.1, 6.34, 10.02], [4.07, 9.03, 9.55], [7.63, 7.8, 10.9], [7.76, 2.46, 10.64], [2.67, 2.43, 10.95], [2.55, 7.62, 10.86], [5.29, 0.43, 10.68], [10.12, 4.73, 11.01], [10.18, 9.93, 10.86], [5.22, 5.33, 10.87], [9.19, 1.22, 11.95], [4.03, 3.87, 11.92], [6.14, 9.03, 11.91], [1.13, 6.34, 11.86], [3.58, 1.1, 12.25], [1.57, 9.1, 12.17], [6.69, 6.24, 12.23], [8.69, 4.01, 12.29], [3.88, 6.68, 12.33], [6.37, 1.62, 12.32], [8.98, 8.69, 12.38], [1.26, 3.55, 12.24], [2.58, 5.12, 13.12], [7.64, 0.05, 13.11], [9.9, 2.55, 13.47], [0.33, 7.69, 13.45], [5.44, 7.68, 13.45], [4.82, 2.54, 13.46], [7.67, 5.12, 13.81], [2.56, 10.23, 13.79], [6.35, 3.56, 14.6], [3.89, 8.68, 14.6], [1.23, 1.56, 14.6], [9.01, 6.68, 14.6], [6.68, 9.13, 14.72], [8.68, 1.11, 14.72], [3.56, 4.01, 14.72], [1.56, 6.23, 14.72], [1.11, 9.01, 15.05], [6.23, 6.35, 15.05], [4.01, 1.23, 15.05], [9.13, 3.89, 15.05], [2.56, 2.56, 16.05], [2.56, 7.68, 16.05], [7.68, 7.68, 16.05], [7.68, 2.56, 16.05], [0.0, 5.46, 16.05], [5.12, 9.9, 16.05], [5.12, 4.78, 16.05], [0.0, 0.34, 16.05], [4.01, 6.35, 17.04], [9.13, 9.01, 17.04], [1.11, 3.89, 17.04], [6.23, 1.23, 17.04], [8.68, 6.23, 17.38], [6.68, 4.01, 17.38], [1.56, 1.11, 17.38], [3.56, 9.13, 17.38], [9.01, 1.56, 17.5], [1.23, 6.68, 17.5], [3.89, 3.56, 17.5], [6.35, 8.68, 17.5], [7.68, 0.0, 18.27], [2.56, 5.12, 18.27], [4.78, 7.68, 18.61], [5.46, 2.56, 18.61], [0.34, 2.56, 18.61], [9.9, 7.68, 18.61], [2.56, 0.0, 18.95], [7.68, 5.12, 18.95], [1.23, 8.68, 19.72], [9.01, 3.56, 19.72], [6.35, 6.68, 19.72], [3.89, 1.56, 19.72], [1.56, 4.01, 19.84], [3.56, 6.23, 19.84], [8.68, 9.13, 19.84], [6.68, 1.11, 19.84], [6.23, 3.89, 20.17], [1.11, 1.23, 20.17], [9.13, 6.35, 20.17], [4.01, 9.01, 20.17], [7.68, 7.68, 21.17], [7.68, 2.56, 21.17], [2.56, 2.56, 21.17], [2.56, 7.68, 21.17], [5.12, 0.34, 21.17], [0.0, 4.78, 21.17], [0.0, 9.9, 21.17], [5.12, 5.46, 21.17], [9.13, 1.23, 22.16], [4.01, 3.89, 22.16], [6.23, 9.01, 22.16], [1.11, 6.35, 22.16], [3.56, 1.11, 22.5], [1.56, 9.13, 22.5], [6.68, 6.23, 22.5], [8.68, 4.01, 22.5], [3.89, 6.68, 22.62], [6.35, 1.56, 22.62], [9.01, 8.68, 22.62], [1.23, 3.56, 22.62], [2.56, 5.12, 23.43], [7.68, 0.01, 23.39], [9.94, 2.56, 23.74], [0.34, 7.66, 23.73], [5.4, 7.72, 23.69], [4.77, 2.56, 23.72], [7.71, 5.15, 24.04], [2.57, 0.01, 24.05], [6.36, 3.6, 24.74], [3.86, 8.69, 24.89], [1.28, 1.58, 24.91], [9.01, 6.7, 24.99], [6.63, 9.18, 24.99], [8.69, 1.1, 25.03], [3.54, 3.96, 25.07], [1.6, 6.28, 24.98], [1.08, 9.03, 25.27], [6.2, 6.41, 25.24], [4.04, 1.22, 25.33], [9.16, 3.86, 25.33], [2.6, 2.46, 26.44], [2.49, 7.78, 26.38], [7.57, 7.8, 26.22], [7.57, 2.6, 26.21], [0.03, 5.45, 26.36], [5.01, 9.9, 26.42], [5.1, 4.94, 26.22], [10.24, 0.26, 26.25], [3.96, 6.39, 27.39], [8.93, 9.14, 27.24], [1.38, 4.01, 27.23], [6.23, 1.17, 27.34], [6.58, 4.07, 27.37], [1.12, 1.31, 27.74], [3.36, 9.3, 27.77], [8.37, 1.88, 28.56], [1.15, 6.81, 27.78], [3.87, 3.47, 28.39], [6.27, 8.55, 27.77], [7.59, 10.01, 28.57], [2.56, 5.31, 28.46], [5.88, 2.8, 28.79], [10.16, 3.07, 28.56], [9.35, 5.0, 28.25], [5.83, 7.72, 50.35], [4.81, 0.56, 49.91], [3.78, 8.75, 47.88], [6.85, 9.78, 47.88], [5.83, 7.73, 47.92], [4.81, 0.56, 45.85], [3.78, 3.63, 45.28], [4.81, 0.56, 43.0], [5.83, 7.73, 42.43], [6.86, 9.77, 40.42], [3.78, 8.75, 40.42], [4.81, 0.56, 40.42], [5.83, 7.73, 38.41], [4.81, 0.56, 37.84], [5.83, 7.73, 35.55], [4.81, 0.56, 34.99], [3.79, 8.71, 32.88], [6.83, 9.73, 32.93], [5.82, 7.72, 33.2], [4.92, 0.64, 30.77], [3.65, 3.45, 30.78], [7.88, 1.58, 50.35], [6.85, 4.66, 49.91], [5.83, 2.61, 47.88], [8.9, 3.63, 47.88], [7.88, 1.59, 47.92], [6.86, 4.65, 45.85], [5.83, 7.73, 45.28], [6.86, 4.66, 43.0], [7.88, 1.58, 42.43], [8.9, 3.63, 40.42], [5.83, 2.61, 40.42], [6.86, 4.65, 40.42], [7.88, 1.58, 38.41], [6.86, 4.65, 37.84], [7.88, 1.58, 35.55], [6.86, 4.65, 34.99], [5.84, 2.58, 33.09], [8.89, 3.74, 33.09], [7.94, 1.59, 33.12], [6.73, 4.36, 30.99], [4.66, 7.92, 29.13], [1.74, 9.77, 50.35], [0.71, 2.61, 49.91], [9.93, 0.56, 47.88], [2.76, 1.59, 47.88], [1.74, 9.78, 47.92], [0.71, 2.61, 45.85], [9.93, 5.68, 45.28], [0.71, 2.61, 43.0], [1.74, 9.77, 42.43], [2.76, 1.58, 40.42], [9.93, 0.56, 40.42], [0.71, 2.61, 40.42], [1.74, 9.77, 38.41], [0.71, 2.61, 37.84], [1.74, 9.78, 35.55], [0.71, 2.61, 34.99], [10.0, 0.51, 33.09], [2.76, 1.51, 33.1], [1.78, 9.74, 33.24], [0.85, 2.63, 31.02], [9.89, 6.72, 29.47], [3.78, 3.63, 50.35], [2.76, 6.71, 49.91], [1.74, 4.66, 47.88], [4.81, 5.68, 47.88], [3.78, 3.63, 47.92], [2.76, 6.7, 45.85], [1.74, 9.77, 45.28], [2.76, 6.7, 43.0], [3.79, 3.63, 42.43], [4.81, 5.68, 40.42], [1.74, 4.65, 40.42], [2.76, 6.7, 40.42], [3.78, 3.63, 38.41], [2.76, 6.7, 37.84], [3.78, 3.63, 35.55], [2.76, 6.7, 34.99], [1.67, 4.71, 33.02], [4.85, 5.68, 32.95], [3.74, 3.6, 33.08], [2.7, 6.53, 30.9], [2.13, 0.16, 29.38], [9.93, 5.67, 50.35], [8.9, 8.76, 49.91], [7.88, 6.71, 47.88], [0.71, 7.73, 47.88], [9.93, 5.68, 47.92], [8.9, 8.75, 45.85], [7.88, 1.58, 45.28], [8.9, 8.75, 43.0], [9.93, 5.68, 42.43], [0.71, 7.73, 40.42], [7.88, 6.7, 40.42], [8.9, 8.75, 40.42], [9.93, 5.68, 38.41], [8.9, 8.75, 37.84], [9.93, 5.68, 35.55], [8.91, 8.75, 34.99], [7.83, 6.72, 32.78], [0.69, 7.75, 32.92], [9.88, 5.75, 33.21], [8.88, 9.05, 30.89], [8.22, 1.78, 30.87]], "relaxed_positions_A": [[8.64, 6.4, 7.25], [4.77, 7.44, 8.46], [9.75, 7.62, 8.46], [2.53, 0.13, 8.79], [7.92, 5.1, 8.71], [1.36, 8.55, 9.19], [9.25, 3.62, 9.47], [6.37, 6.76, 9.41], [3.85, 1.58, 9.43], [3.63, 6.19, 9.52], [8.79, 9.01, 9.54], [6.96, 0.85, 9.68], [6.46, 4.0, 9.9], [1.24, 1.13, 9.99], [9.1, 6.34, 10.02], [4.07, 9.03, 9.55], [7.63, 7.8, 10.9], [7.76, 2.46, 10.64], [2.67, 2.43, 10.95], [2.55, 7.62, 10.86], [5.29, 0.43, 10.68], [10.12, 4.73, 11.01], [10.18, 9.93, 10.86], [5.22, 5.33, 10.87], [9.19, 1.22, 11.95], [4.03, 3.87, 11.92], [6.14, 9.03, 11.91], [1.13, 6.34, 11.86], [3.58, 1.1, 12.25], [1.57, 9.1, 12.17], [6.69, 6.24, 12.23], [8.69, 4.01, 12.29], [3.88, 6.68, 12.33], [6.37, 1.62, 12.32], [8.98, 8.69, 12.38], [1.26, 3.55, 12.24], [2.58, 5.12, 13.12], [7.64, 0.05, 13.11], [9.9, 2.55, 13.47], [0.33, 7.69, 13.45], [5.44, 7.68, 13.45], [4.82, 2.54, 13.46], [7.67, 5.12, 13.81], [2.56, 10.23, 13.79], [6.35, 3.56, 14.6], [3.89, 8.68, 14.6], [1.23, 1.56, 14.6], [9.01, 6.68, 14.6], [6.68, 9.13, 14.72], [8.68, 1.11, 14.72], [3.56, 4.01, 14.72], [1.56, 6.23, 14.72], [1.11, 9.01, 15.05], [6.23, 6.35, 15.05], [4.01, 1.23, 15.05], [9.13, 3.89, 15.05], [2.56, 2.56, 16.05], [2.56, 7.68, 16.05], [7.68, 7.68, 16.05], [7.68, 2.56, 16.05], [0.0, 5.46, 16.05], [5.12, 9.9, 16.05], [5.12, 4.78, 16.05], [0.0, 0.34, 16.05], [4.01, 6.35, 17.04], [9.13, 9.01, 17.04], [1.11, 3.89, 17.04], [6.23, 1.23, 17.04], [8.68, 6.23, 17.38], [6.68, 4.01, 17.38], [1.56, 1.11, 17.38], [3.56, 9.13, 17.38], [9.01, 1.56, 17.5], [1.23, 6.68, 17.5], [3.89, 3.56, 17.5], [6.35, 8.68, 17.5], [7.68, 0.0, 18.27], [2.56, 5.12, 18.27], [4.78, 7.68, 18.61], [5.46, 2.56, 18.61], [0.34, 2.56, 18.61], [9.9, 7.68, 18.61], [2.56, 0.0, 18.95], [7.68, 5.12, 18.95], [1.23, 8.68, 19.72], [9.01, 3.56, 19.72], [6.35, 6.68, 19.72], [3.89, 1.56, 19.72], [1.56, 4.01, 19.84], [3.56, 6.23, 19.84], [8.68, 9.13, 19.84], [6.68, 1.11, 19.84], [6.23, 3.89, 20.17], [1.11, 1.23, 20.17], [9.13, 6.35, 20.17], [4.01, 9.01, 20.17], [7.68, 7.68, 21.17], [7.68, 2.56, 21.17], [2.56, 2.56, 21.17], [2.56, 7.68, 21.17], [5.12, 0.34, 21.17], [0.0, 4.78, 21.17], [0.0, 9.9, 21.17], [5.12, 5.46, 21.17], [9.13, 1.23, 22.16], [4.01, 3.89, 22.16], [6.23, 9.01, 22.16], [1.11, 6.35, 22.16], [3.56, 1.11, 22.5], [1.56, 9.13, 22.5], [6.68, 6.23, 22.5], [8.68, 4.01, 22.5], [3.89, 6.68, 22.62], [6.35, 1.56, 22.62], [9.01, 8.68, 22.62], [1.23, 3.56, 22.62], [2.56, 5.12, 23.41], [7.68, 0.02, 23.37], [9.92, 2.56, 23.73], [0.35, 7.68, 23.72], [5.42, 7.7, 23.69], [4.77, 2.56, 23.72], [7.69, 5.12, 24.05], [2.57, 0.02, 24.05], [6.36, 3.58, 24.74], [3.88, 8.7, 24.84], [1.27, 1.57, 24.87], [9.0, 6.68, 24.95], [6.64, 9.16, 24.94], [8.69, 1.11, 24.98], [3.56, 3.98, 25.0], [1.6, 6.29, 24.93], [1.08, 9.05, 25.26], [6.21, 6.38, 25.23], [4.03, 1.22, 25.29], [9.15, 3.86, 25.3], [2.61, 2.49, 26.37], [2.52, 7.78, 26.32], [7.57, 7.79, 26.17], [7.61, 2.59, 26.23], [0.04, 5.46, 26.3], [5.03, 9.89, 26.36], [5.11, 4.88, 26.22], [10.24, 0.3, 26.25], [3.96, 6.38, 27.28], [8.94, 9.1, 27.15], [1.39, 4.03, 27.1], [6.24, 1.16, 27.29], [6.58, 4.01, 27.37], [1.23, 1.35, 27.66], [3.39, 9.27, 27.67], [8.58, 1.77, 28.23], [1.17, 6.81, 27.66], [3.86, 3.5, 28.12], [6.28, 8.57, 27.68], [7.63, 10.0, 28.46], [2.56, 5.33, 28.34], [5.74, 2.73, 28.71], [10.24, 3.07, 28.47], [9.43, 5.0, 28.19], [5.82, 7.73, 50.26], [4.79, 0.58, 49.82], [3.77, 8.76, 47.79], [6.84, 9.79, 47.79], [5.82, 7.74, 47.83], [4.79, 0.57, 45.76], [3.77, 3.64, 45.2], [4.79, 0.57, 42.91], [5.82, 7.74, 42.35], [6.84, 9.78, 40.33], [3.77, 8.76, 40.33], [4.79, 0.57, 40.33], [5.82, 7.74, 38.32], [4.79, 0.57, 37.76], [5.82, 7.74, 35.47], [4.79, 0.57, 34.91], [3.77, 8.71, 32.81], [6.83, 9.75, 32.84], [5.81, 7.73, 33.12], [4.92, 0.68, 30.66], [3.63, 3.53, 30.75], [7.86, 1.59, 50.26], [6.84, 4.67, 49.82], [5.82, 2.62, 47.79], [8.89, 3.64, 47.79], [7.86, 1.6, 47.83], [6.84, 4.67, 45.76], [5.82, 7.74, 45.2], [6.84, 4.67, 42.91], [7.87, 1.59, 42.35], [8.89, 3.64, 40.33], [5.82, 2.62, 40.33], [6.84, 4.66, 40.33], [7.86, 1.59, 38.32], [6.84, 4.67, 37.76], [7.86, 1.59, 35.47], [6.84, 4.66, 34.91], [5.82, 2.59, 33.02], [8.87, 3.75, 33.0], [7.93, 1.61, 33.0], [6.64, 4.31, 30.88], [4.68, 7.9, 29.05], [1.72, 9.78, 50.26], [0.69, 2.62, 49.82], [9.91, 0.57, 47.79], [2.74, 1.6, 47.79], [1.72, 9.79, 47.83], [0.7, 2.62, 45.76], [9.91, 5.69, 45.2], [0.7, 2.62, 42.91], [1.72, 9.78, 42.35], [2.74, 1.59, 40.33], [9.91, 0.57, 40.33], [0.7, 2.62, 40.33], [1.72, 9.78, 38.32], [0.7, 2.62, 37.76], [1.72, 9.79, 35.47], [0.7, 2.62, 34.91], [9.98, 0.52, 33.0], [2.73, 1.52, 33.03], [1.77, 9.75, 33.16], [0.84, 2.61, 30.96], [9.95, 6.78, 29.38], [3.77, 3.64, 50.26], [2.74, 6.72, 49.82], [1.72, 4.67, 47.79], [4.79, 5.69, 47.79], [3.77, 3.64, 47.83], [2.74, 6.71, 45.76], [1.72, 9.79, 45.2], [2.74, 6.71, 42.91], [3.77, 3.64, 42.35], [4.79, 5.69, 40.33], [1.72, 4.67, 40.33], [2.74, 6.71, 40.33], [3.77, 3.64, 38.32], [2.74, 6.71, 37.76], [3.77, 3.64, 35.47], [2.75, 6.71, 34.91], [1.65, 4.72, 32.96], [4.83, 5.69, 32.89], [3.72, 3.61, 33.01], [2.69, 6.51, 30.81], [2.2, 0.18, 29.31], [9.91, 5.69, 50.26], [8.89, 8.77, 49.82], [7.86, 6.72, 47.79], [0.69, 7.74, 47.79], [9.91, 5.69, 47.83], [8.89, 8.76, 45.76], [7.86, 1.59, 45.2], [8.89, 8.76, 42.91], [9.91, 5.69, 42.35], [0.7, 7.74, 40.33], [7.86, 6.71, 40.33], [8.89, 8.76, 40.33], [9.91, 5.69, 38.32], [8.89, 8.76, 37.76], [9.91, 5.69, 35.47], [8.89, 8.76, 34.91], [7.83, 6.74, 32.7], [0.68, 7.76, 32.85], [9.86, 5.76, 33.13], [8.86, 9.06, 30.79], [8.19, 1.81, 30.74]], "largest_force_eV_per_A": 0.075}, "notes_on_the_results": {"known_limit": "Where our DFT code holds a lanthanide's 4f shell in the core, it uses pslibrary's PAW files with an added f projector. That projector was set by agreement with VASP, so a repeat in VASP isn't wholly independent. Our DFT code often warns that a k-mesh, which is shifted off Γ, lacks the crystal's symmetry. For 107 bulk crystals with that warning, the HSE06 gaps were within 0.1 eV of VASP's. Its effect on the slabs is untested. ", "warnings": ["The slab of Lu₂O₃ carries a field, by which its levels are put 0.49 eV lower at the interface than in its middle. The values are less sure for that.", "Alone, the slab of Lu₂O₃ has states deep in its gap, as a face that isn't fully reconstructed does. Its bare levels, the dipole and the work may therefore be far from a real surface's, and so may the line-up where the crystals hardly bond.", "The slab of Ca₄P₂O carries a field, by which its levels are put 0.19 eV higher at the interface than in its middle. The values are less sure for that.", "The joined cell has rearranged, moving an atom of O in Lu₂O₃ by 3.2 Å and an atom of Ca in Ca₄P₂O by 1.7 Å, and another search could end elsewhere.", "The crystals have begun to react or mix, and the values include that. These atoms have lost at least half of their shortest bonds to their own crystal, and are bonded to the other: 3 Ca of Ca₄P₂O (from O to O)."]}, "run_times": ["structure search with the learned potential PET-MAD and D3 (265 atoms): 637 s on 16 vCPUs (Intel Xeon).", "r²SCAN+rVV10 potentials and edges of a bulk crystal in our DFT code (40 atoms): 13 s on 16 vCPUs (AMD EPYC).", "HSE06 band edges of a bulk crystal in our DFT code (40 atoms): 102 s on 60 vCPUs (AMD EPYC).", "r²SCAN+rVV10 potentials and edges of a bulk crystal in our DFT code (7 atoms): 5 s on 16 vCPUs (AMD EPYC).", "HSE06 band edges of a bulk crystal in our DFT code (7 atoms): 6 s on 16 vCPUs (AMD EPYC).", "r²SCAN+rVV10 relaxation of a slab in our DFT code, 5 runs (160 to 265 atoms): 1,188 to 9,775 s each on 16 vCPUs (AMD EPYC).", "r²SCAN+rVV10 single point of a slab in our DFT code, 4 runs (160 to 265 atoms): 326 to 4,047 s each on 16 vCPUs (AMD EPYC, Intel Xeon).", "r²SCAN+rVV10 relaxation of a slab in our DFT code (105 atoms): 152 s on 16 vCPUs (AMD EPYC).", "r²SCAN+rVV10 single point of a slab in our DFT code (105 atoms): 58 s on 16 vCPUs (AMD EPYC)."]}